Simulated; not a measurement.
{"series": "Thermal ALD from Ru(chd)(CO)3 and N2H4", "what_changes": "the film or its face", "about": "These values are gathered from the members' own records, and the series may have further members that aren't given here. A pair of members is compared in the methods that have both. The methods disagree on it if two put it in opposite orders, each by more than any stated margin, and it's otherwise too close to tell if one is within that margin. Signs are counted likewise. A percentage is null where the mean size is within the margin. Agreement between methods doesn't show that they're right.", "quantities": [{"quantity": "the lowest temperature at which the film grows, limited or not, in K", "methods_and_checks": ["Our own mean-field simulations of thermal ALD on one face of the film, every 25 °C from 50 to 650 °C, with rate constants from plane-wave DFT: rev-vdW-DF2's structures and vibrations, and each functional's single points. Doses are 10 Pa of the precursor for 2 s and 100 Pa of each co-reactant for 10 s. optB88-vdW is close kin to rev-vdW-DF2, and RPBE has no dispersion, which can give a molecule a false barrier to landing. The model has only the film's own surface and buries free carbon only where a quantity says so, so it can miss the decomposition that ends a real window. It assumes that by-products never return, so that an uphill cycle can run, that a dose of Si or B limits itself, and that just one layer of a compound film can react in a cycle, and mixes freely. It also assumes that H and a co-reactant's own species don't crowd the precursor's, though in DFT's layers they do. Many windows rest on that, so a note gives rev-vdW-DF2's value with shared crowding where it differs. Each cycle has its own list of steps, whose choice can change a carbon-bearing precursor's growth hundreds of times, and decide whether there is any. A full layer can jam, since a step's products need their whole size in it, which can give a false lack of growth. Growth can be very sensitive to those sizes: making one residue 7% smaller cut one cycle's a hundredfold, and giving fragments that differ only in H their own sizes, in place of one, moved some onsets by over 200 K, in several functionals alike. Growth counts as the film's where it's near its composition, the precursor doesn't go on depositing with its residues, and no one foreign solid stays favoured, with over one atom a nm² of its foreign elements on the face, through all the doses (in unlimited growth, the precursor's) of the last cycle, or of most of the last ones where they swing. One usually is after some dose, so a real film may be impure. Growth doesn't count as self-limited where a longer dose of the precursor, or of a co-reactant with Al or Zn, was found to raise the deposit steeply, to several layers. All four functionals put every checked deposition from a halide, a carbonyl or RuO4 too far uphill, by about half of its enthalpy's mean size, so a lack of growth, or etching, may be false even where they agree. This model missed our pass mark against published processes (70% of each outcome right, and temperatures within 50 K, better than guessing their median and 75% in order). So did an earlier version, whose cases guided its changes. It ran at its own doses, on flat faces, and is fitted to no case, but wasn't built blind to any. Growth counted, self-limited or not, at any temperature that the paper tried, unless one foreign solid stayed favoured. The figures are rev-vdW-DF2's. Its new cases are too few for a pass. Of 6 processes that grew the metal, it grew it in 3, but all of those are just old cases with one more dose. In 6 that grew an oxide or a nitride, it grew no metal, but nothing else either. For 7 precursors, its temperatures of decomposition were a mean 219 K from the published ones (42% of the absolute temperature; +162 K with its sign), or 120 K (23%; +40 K) if their carbon can become graphite, against 85 K for guessing their median. Many of the published ones are only upper bounds, and one is disputed. On the old cases, which are no test of the changes, it grew the metal in 19 of the 24 that did (RPBE in 4, and rev-vdW-DF2 in 2 if every adsorbate crowds every other), and wrongly in 3 of the 11 that didn't. It was off by 78 K (16%; +58 K) in 18 lowest reported temperatures of growth, against 47 K for guessing, and by 267 K (50%; +255 K) in 8 of decomposition, or 126 K (24%; +37 K) with graphite, against 86 K. Temperatures outside 50 to 650 °C count as those ends, and without graphite 9 of the 15 precursors didn't decompose below 650 °C. Most of the processes that grew the metal burn the ligands of Ru, Rh or Ir, and none confirms the model's growth from a chloride, or of a silicide or an aluminide. The model also missed our pass mark on published processes for Co, Cu, Ni, Pt, W and four nitrides, with no silicide or aluminide among them. They were listed beforehand, but the model was then changed after runs on closely related cycles, and a few weren't calculated. In rev-vdW-DF2 it grew the metal in 13 of 15 that did (7 if every adsorbate crowds every other, and 4 in RPBE), though two of those were only a Cu precursor's own decomposition. The count stayed at 13 until more of nitrogen's steps were added, which made it 14, but that came after these results had been seen, so the gain is no test. It grew the metal in just 2 of 12 more that had been set aside as poorer tests. It grew a conducting nitride in 2 of 10 that did, and only from 450 °C. Of 28 that gave an oxide, another nitride or nothing, it wrongly grew the conductor in 11 (4 with that crowding), and nothing in 14. With O₂ or O₃ as the only co-reactant, all 12 processes of Co, Cu, Ni and W really gave oxides, but it gave the metal in 7. It was off by a mean 122 K (23% of the absolute temperature; +89 K with its sign) in 11 lowest reported temperatures of growth, most of all on the nitrides, against 79 K for guessing their median. In 11 temperatures of decomposition, many only bounds and none on Cu or Ni, it was off by 264 K (51%; +264 K), or 135 K (26%; +84 K) with graphite, against 66 K. Those figures count as 650 °C the 2 that didn't grow below that, and the 7 that didn't decompose (1 with graphite)."], "members": [{"member": "Ru(0001)", "note": "None up to 923 K in rev-vdW-DF2 and r²SCAN+rVV10. With shared crowding, 573 K. How much of it would form wasn't calculated. The precursor's carbon has no sink in the model's main runs, so any that stays shuts the face, and limits the growth by assumption. A lack of deposition by the precursor alone, or a window's upper end, is therefore no sign that it's stable. In the other limit, if its carbon can also become graphite with no barrier, which may be too easy, the precursor alone first goes on depositing at 100 °C in rev-vdW-DF2. Only bare C atoms and chains become graphite, so any other fragments can jam the face, and delay that by over 100 K.", "optB88-vdW": 348.0}, {"member": "Ru(10-11)", "note": "None up to 923 K in rev-vdW-DF2, r²SCAN+rVV10 and optB88-vdW. Perhaps lower in RPBE. In optB88-vdW it may lie at a temperature above 673 K whose equations couldn't be integrated. With shared crowding, 473 K. How much of it would form wasn't calculated. As the precursor lands, a ligand already lets go of much of its hold on the metal, so its binding includes that, and its first barriers aren't those of the whole molecule. Whether a search finds such a form is partly chance, and can make similar precursors' binding differ by over 2 eV. The precursor's carbon has no sink in the model's main runs, so any that stays shuts the face, and limits the growth by assumption. A lack of deposition by the precursor alone, or a window's upper end, is therefore no sign that it's stable. In the other limit, if its carbon can also become graphite with no barrier, which may be too easy, the precursor alone first goes on depositing at 75 °C in rev-vdW-DF2. Only bare C atoms and chains become graphite, so any other fragments can jam the face, and delay that by over 100 K."}, {"member": "Ru(10-15)", "note": "None up to 923 K in rev-vdW-DF2, r²SCAN+rVV10 and optB88-vdW. How much of it would form wasn't calculated. In the model all sites are alike, and each fragment and top has the best place that was found, so on this face every site can act as the step's edge, and the terraces have no paths of their own. As the precursor lands, a ligand already lets go of much of its hold on the metal, so its binding includes that, and its first barriers aren't those of the whole molecule. Whether a search finds such a form is partly chance, and can make similar precursors' binding differ by over 2 eV. The precursor's carbon has no sink in the model's main runs, so any that stays shuts the face, and limits the growth by assumption. A lack of deposition by the precursor alone, or a window's upper end, is therefore no sign that it's stable. In the other limit, if its carbon can also become graphite with no barrier, which may be too easy, the precursor alone first goes on depositing at 50 °C in rev-vdW-DF2. Only bare C atoms and chains become graphite, so any other fragments can jam the face, and delay that by over 100 K."}]}, {"quantity": "the lowest temperature at which the precursor by itself goes on depositing its metal, or a carbide, nitride, oxide or phosphide of it, in K", "methods_and_checks": ["Our own mean-field simulations of thermal ALD on one face of the film, every 25 °C from 50 to 650 °C, with rate constants from plane-wave DFT: rev-vdW-DF2's structures and vibrations, and each functional's single points. Doses are 10 Pa of the precursor for 2 s and 100 Pa of each co-reactant for 10 s. optB88-vdW is close kin to rev-vdW-DF2, and RPBE has no dispersion, which can give a molecule a false barrier to landing. The model has only the film's own surface and buries free carbon only where a quantity says so, so it can miss the decomposition that ends a real window. It assumes that by-products never return, so that an uphill cycle can run, that a dose of Si or B limits itself, and that just one layer of a compound film can react in a cycle, and mixes freely. It also assumes that H and a co-reactant's own species don't crowd the precursor's, though in DFT's layers they do. Many windows rest on that, so a note gives rev-vdW-DF2's value with shared crowding where it differs. Each cycle has its own list of steps, whose choice can change a carbon-bearing precursor's growth hundreds of times, and decide whether there is any. A full layer can jam, since a step's products need their whole size in it, which can give a false lack of growth. Growth can be very sensitive to those sizes: making one residue 7% smaller cut one cycle's a hundredfold, and giving fragments that differ only in H their own sizes, in place of one, moved some onsets by over 200 K, in several functionals alike. Growth counts as the film's where it's near its composition, the precursor doesn't go on depositing with its residues, and no one foreign solid stays favoured, with over one atom a nm² of its foreign elements on the face, through all the doses (in unlimited growth, the precursor's) of the last cycle, or of most of the last ones where they swing. One usually is after some dose, so a real film may be impure. Growth doesn't count as self-limited where a longer dose of the precursor, or of a co-reactant with Al or Zn, was found to raise the deposit steeply, to several layers. All four functionals put every checked deposition from a halide, a carbonyl or RuO4 too far uphill, by about half of its enthalpy's mean size, so a lack of growth, or etching, may be false even where they agree. This model missed our pass mark against published processes (70% of each outcome right, and temperatures within 50 K, better than guessing their median and 75% in order). So did an earlier version, whose cases guided its changes. It ran at its own doses, on flat faces, and is fitted to no case, but wasn't built blind to any. Growth counted, self-limited or not, at any temperature that the paper tried, unless one foreign solid stayed favoured. The figures are rev-vdW-DF2's. Its new cases are too few for a pass. Of 6 processes that grew the metal, it grew it in 3, but all of those are just old cases with one more dose. In 6 that grew an oxide or a nitride, it grew no metal, but nothing else either. For 7 precursors, its temperatures of decomposition were a mean 219 K from the published ones (42% of the absolute temperature; +162 K with its sign), or 120 K (23%; +40 K) if their carbon can become graphite, against 85 K for guessing their median. Many of the published ones are only upper bounds, and one is disputed. On the old cases, which are no test of the changes, it grew the metal in 19 of the 24 that did (RPBE in 4, and rev-vdW-DF2 in 2 if every adsorbate crowds every other), and wrongly in 3 of the 11 that didn't. It was off by 78 K (16%; +58 K) in 18 lowest reported temperatures of growth, against 47 K for guessing, and by 267 K (50%; +255 K) in 8 of decomposition, or 126 K (24%; +37 K) with graphite, against 86 K. Temperatures outside 50 to 650 °C count as those ends, and without graphite 9 of the 15 precursors didn't decompose below 650 °C. Most of the processes that grew the metal burn the ligands of Ru, Rh or Ir, and none confirms the model's growth from a chloride, or of a silicide or an aluminide. The model also missed our pass mark on published processes for Co, Cu, Ni, Pt, W and four nitrides, with no silicide or aluminide among them. They were listed beforehand, but the model was then changed after runs on closely related cycles, and a few weren't calculated. In rev-vdW-DF2 it grew the metal in 13 of 15 that did (7 if every adsorbate crowds every other, and 4 in RPBE), though two of those were only a Cu precursor's own decomposition. The count stayed at 13 until more of nitrogen's steps were added, which made it 14, but that came after these results had been seen, so the gain is no test. It grew the metal in just 2 of 12 more that had been set aside as poorer tests. It grew a conducting nitride in 2 of 10 that did, and only from 450 °C. Of 28 that gave an oxide, another nitride or nothing, it wrongly grew the conductor in 11 (4 with that crowding), and nothing in 14. With O₂ or O₃ as the only co-reactant, all 12 processes of Co, Cu, Ni and W really gave oxides, but it gave the metal in 7. It was off by a mean 122 K (23% of the absolute temperature; +89 K with its sign) in 11 lowest reported temperatures of growth, most of all on the nitrides, against 79 K for guessing their median. In 11 temperatures of decomposition, many only bounds and none on Cu or Ni, it was off by 264 K (51%; +264 K), or 135 K (26%; +84 K) with graphite, against 66 K. Those figures count as 650 °C the 2 that didn't grow below that, and the 7 that didn't decompose (1 with graphite)."], "members": [{"member": "Ru(0001)", "note": "The precursor's carbon has no sink in the model's main runs, so any that stays shuts the face, and limits the growth by assumption. A lack of deposition by the precursor alone, or a window's upper end, is therefore no sign that it's stable. In the other limit, if its carbon can also become graphite with no barrier, which may be too easy, the precursor alone first goes on depositing at 100 °C in rev-vdW-DF2. Only bare C atoms and chains become graphite, so any other fragments can jam the face, and delay that by over 100 K.", "optB88-vdW": 348.0}, {"member": "Ru(10-11)", "note": "Perhaps lower in RPBE. As the precursor lands, a ligand already lets go of much of its hold on the metal, so its binding includes that, and its first barriers aren't those of the whole molecule. Whether a search finds such a form is partly chance, and can make similar precursors' binding differ by over 2 eV. The precursor's carbon has no sink in the model's main runs, so any that stays shuts the face, and limits the growth by assumption. A lack of deposition by the precursor alone, or a window's upper end, is therefore no sign that it's stable. In the other limit, if its carbon can also become graphite with no barrier, which may be too easy, the precursor alone first goes on depositing at 75 °C in rev-vdW-DF2. Only bare C atoms and chains become graphite, so any other fragments can jam the face, and delay that by over 100 K.", "rev-vdW-DF2": 348.0, "optB88-vdW": 348.0}, {"member": "Ru(10-15)", "note": "Perhaps lower in rev-vdW-DF2, optB88-vdW and RPBE. In the model all sites are alike, and each fragment and top has the best place that was found, so on this face every site can act as the step's edge, and the terraces have no paths of their own. As the precursor lands, a ligand already lets go of much of its hold on the metal, so its binding includes that, and its first barriers aren't those of the whole molecule. Whether a search finds such a form is partly chance, and can make similar precursors' binding differ by over 2 eV. The precursor's carbon has no sink in the model's main runs, so any that stays shuts the face, and limits the growth by assumption. A lack of deposition by the precursor alone, or a window's upper end, is therefore no sign that it's stable. In the other limit, if its carbon can also become graphite with no barrier, which may be too easy, the precursor alone first goes on depositing at 50 °C in rev-vdW-DF2. Only bare C atoms and chains become graphite, so any other fragments can jam the face, and delay that by over 100 K.", "r²SCAN+rVV10": 348.0}]}, {"quantity": "the lowest temperature at which one dose of the precursor by itself leaves a C atom a nm² in broken ligands, in K", "methods_and_checks": ["Our own mean-field simulations of thermal ALD on one face of the film, every 25 °C from 50 to 650 °C, with rate constants from plane-wave DFT: rev-vdW-DF2's structures and vibrations, and each functional's single points. Doses are 10 Pa of the precursor for 2 s and 100 Pa of each co-reactant for 10 s. optB88-vdW is close kin to rev-vdW-DF2, and RPBE has no dispersion, which can give a molecule a false barrier to landing. The model has only the film's own surface and buries free carbon only where a quantity says so, so it can miss the decomposition that ends a real window. It assumes that by-products never return, so that an uphill cycle can run, that a dose of Si or B limits itself, and that just one layer of a compound film can react in a cycle, and mixes freely. It also assumes that H and a co-reactant's own species don't crowd the precursor's, though in DFT's layers they do. Many windows rest on that, so a note gives rev-vdW-DF2's value with shared crowding where it differs. Each cycle has its own list of steps, whose choice can change a carbon-bearing precursor's growth hundreds of times, and decide whether there is any. A full layer can jam, since a step's products need their whole size in it, which can give a false lack of growth. Growth can be very sensitive to those sizes: making one residue 7% smaller cut one cycle's a hundredfold, and giving fragments that differ only in H their own sizes, in place of one, moved some onsets by over 200 K, in several functionals alike. Growth counts as the film's where it's near its composition, the precursor doesn't go on depositing with its residues, and no one foreign solid stays favoured, with over one atom a nm² of its foreign elements on the face, through all the doses (in unlimited growth, the precursor's) of the last cycle, or of most of the last ones where they swing. One usually is after some dose, so a real film may be impure. Growth doesn't count as self-limited where a longer dose of the precursor, or of a co-reactant with Al or Zn, was found to raise the deposit steeply, to several layers. All four functionals put every checked deposition from a halide, a carbonyl or RuO4 too far uphill, by about half of its enthalpy's mean size, so a lack of growth, or etching, may be false even where they agree. This model missed our pass mark against published processes (70% of each outcome right, and temperatures within 50 K, better than guessing their median and 75% in order). So did an earlier version, whose cases guided its changes. It ran at its own doses, on flat faces, and is fitted to no case, but wasn't built blind to any. Growth counted, self-limited or not, at any temperature that the paper tried, unless one foreign solid stayed favoured. The figures are rev-vdW-DF2's. Its new cases are too few for a pass. Of 6 processes that grew the metal, it grew it in 3, but all of those are just old cases with one more dose. In 6 that grew an oxide or a nitride, it grew no metal, but nothing else either. For 7 precursors, its temperatures of decomposition were a mean 219 K from the published ones (42% of the absolute temperature; +162 K with its sign), or 120 K (23%; +40 K) if their carbon can become graphite, against 85 K for guessing their median. Many of the published ones are only upper bounds, and one is disputed. On the old cases, which are no test of the changes, it grew the metal in 19 of the 24 that did (RPBE in 4, and rev-vdW-DF2 in 2 if every adsorbate crowds every other), and wrongly in 3 of the 11 that didn't. It was off by 78 K (16%; +58 K) in 18 lowest reported temperatures of growth, against 47 K for guessing, and by 267 K (50%; +255 K) in 8 of decomposition, or 126 K (24%; +37 K) with graphite, against 86 K. Temperatures outside 50 to 650 °C count as those ends, and without graphite 9 of the 15 precursors didn't decompose below 650 °C. Most of the processes that grew the metal burn the ligands of Ru, Rh or Ir, and none confirms the model's growth from a chloride, or of a silicide or an aluminide. The model also missed our pass mark on published processes for Co, Cu, Ni, Pt, W and four nitrides, with no silicide or aluminide among them. They were listed beforehand, but the model was then changed after runs on closely related cycles, and a few weren't calculated. In rev-vdW-DF2 it grew the metal in 13 of 15 that did (7 if every adsorbate crowds every other, and 4 in RPBE), though two of those were only a Cu precursor's own decomposition. The count stayed at 13 until more of nitrogen's steps were added, which made it 14, but that came after these results had been seen, so the gain is no test. It grew the metal in just 2 of 12 more that had been set aside as poorer tests. It grew a conducting nitride in 2 of 10 that did, and only from 450 °C. Of 28 that gave an oxide, another nitride or nothing, it wrongly grew the conductor in 11 (4 with that crowding), and nothing in 14. With O₂ or O₃ as the only co-reactant, all 12 processes of Co, Cu, Ni and W really gave oxides, but it gave the metal in 7. It was off by a mean 122 K (23% of the absolute temperature; +89 K with its sign) in 11 lowest reported temperatures of growth, most of all on the nitrides, against 79 K for guessing their median. In 11 temperatures of decomposition, many only bounds and none on Cu or Ni, it was off by 264 K (51%; +264 K), or 135 K (26%; +84 K) with graphite, against 66 K. Those figures count as 650 °C the 2 that didn't grow below that, and the 7 that didn't decompose (1 with graphite)."], "members": [{"member": "Ru(0001)", "note": "With shared crowding, 623 K. The precursor's carbon has no sink in the model's main runs, so any that stays shuts the face, and limits the growth by assumption. A lack of deposition by the precursor alone, or a window's upper end, is therefore no sign that it's stable. In the other limit, if its carbon can also become graphite with no barrier, which may be too easy, the precursor alone first goes on depositing at 100 °C in rev-vdW-DF2. Only bare C atoms and chains become graphite, so any other fragments can jam the face, and delay that by over 100 K.", "rev-vdW-DF2": 598.0, "r²SCAN+rVV10": 623.0, "optB88-vdW": 573.0}, {"member": "Ru(10-11)", "note": "As the precursor lands, a ligand already lets go of much of its hold on the metal, so its binding includes that, and its first barriers aren't those of the whole molecule. Whether a search finds such a form is partly chance, and can make similar precursors' binding differ by over 2 eV. The precursor's carbon has no sink in the model's main runs, so any that stays shuts the face, and limits the growth by assumption. A lack of deposition by the precursor alone, or a window's upper end, is therefore no sign that it's stable. In the other limit, if its carbon can also become graphite with no barrier, which may be too easy, the precursor alone first goes on depositing at 75 °C in rev-vdW-DF2. Only bare C atoms and chains become graphite, so any other fragments can jam the face, and delay that by over 100 K.", "rev-vdW-DF2": 598.0, "r²SCAN+rVV10": 623.0, "optB88-vdW": 623.0, "RPBE": 548.0}, {"member": "Ru(10-15)", "note": "In the model all sites are alike, and each fragment and top has the best place that was found, so on this face every site can act as the step's edge, and the terraces have no paths of their own. As the precursor lands, a ligand already lets go of much of its hold on the metal, so its binding includes that, and its first barriers aren't those of the whole molecule. Whether a search finds such a form is partly chance, and can make similar precursors' binding differ by over 2 eV. The precursor's carbon has no sink in the model's main runs, so any that stays shuts the face, and limits the growth by assumption. A lack of deposition by the precursor alone, or a window's upper end, is therefore no sign that it's stable. In the other limit, if its carbon can also become graphite with no barrier, which may be too easy, the precursor alone first goes on depositing at 50 °C in rev-vdW-DF2. Only bare C atoms and chains become graphite, so any other fragments can jam the face, and delay that by over 100 K.", "rev-vdW-DF2": 348.0}]}, {"quantity": "the lowest temperature at which the precursor by itself goes on depositing if its carbon can also become graphite with no barrier, in K", "methods_and_checks": ["Our own mean-field simulations of thermal ALD on one face of the film, every 25 °C from 50 to 650 °C, with rate constants from plane-wave DFT: rev-vdW-DF2's structures and vibrations, and each functional's single points. Doses are 10 Pa of the precursor for 2 s and 100 Pa of each co-reactant for 10 s. optB88-vdW is close kin to rev-vdW-DF2, and RPBE has no dispersion, which can give a molecule a false barrier to landing. The model has only the film's own surface and buries free carbon only where a quantity says so, so it can miss the decomposition that ends a real window. It assumes that by-products never return, so that an uphill cycle can run, that a dose of Si or B limits itself, and that just one layer of a compound film can react in a cycle, and mixes freely. It also assumes that H and a co-reactant's own species don't crowd the precursor's, though in DFT's layers they do. Many windows rest on that, so a note gives rev-vdW-DF2's value with shared crowding where it differs. Each cycle has its own list of steps, whose choice can change a carbon-bearing precursor's growth hundreds of times, and decide whether there is any. A full layer can jam, since a step's products need their whole size in it, which can give a false lack of growth. Growth can be very sensitive to those sizes: making one residue 7% smaller cut one cycle's a hundredfold, and giving fragments that differ only in H their own sizes, in place of one, moved some onsets by over 200 K, in several functionals alike. Growth counts as the film's where it's near its composition, the precursor doesn't go on depositing with its residues, and no one foreign solid stays favoured, with over one atom a nm² of its foreign elements on the face, through all the doses (in unlimited growth, the precursor's) of the last cycle, or of most of the last ones where they swing. One usually is after some dose, so a real film may be impure. Growth doesn't count as self-limited where a longer dose of the precursor, or of a co-reactant with Al or Zn, was found to raise the deposit steeply, to several layers. All four functionals put every checked deposition from a halide, a carbonyl or RuO4 too far uphill, by about half of its enthalpy's mean size, so a lack of growth, or etching, may be false even where they agree. This model missed our pass mark against published processes (70% of each outcome right, and temperatures within 50 K, better than guessing their median and 75% in order). So did an earlier version, whose cases guided its changes. It ran at its own doses, on flat faces, and is fitted to no case, but wasn't built blind to any. Growth counted, self-limited or not, at any temperature that the paper tried, unless one foreign solid stayed favoured. The figures are rev-vdW-DF2's. Its new cases are too few for a pass. Of 6 processes that grew the metal, it grew it in 3, but all of those are just old cases with one more dose. In 6 that grew an oxide or a nitride, it grew no metal, but nothing else either. For 7 precursors, its temperatures of decomposition were a mean 219 K from the published ones (42% of the absolute temperature; +162 K with its sign), or 120 K (23%; +40 K) if their carbon can become graphite, against 85 K for guessing their median. Many of the published ones are only upper bounds, and one is disputed. On the old cases, which are no test of the changes, it grew the metal in 19 of the 24 that did (RPBE in 4, and rev-vdW-DF2 in 2 if every adsorbate crowds every other), and wrongly in 3 of the 11 that didn't. It was off by 78 K (16%; +58 K) in 18 lowest reported temperatures of growth, against 47 K for guessing, and by 267 K (50%; +255 K) in 8 of decomposition, or 126 K (24%; +37 K) with graphite, against 86 K. Temperatures outside 50 to 650 °C count as those ends, and without graphite 9 of the 15 precursors didn't decompose below 650 °C. Most of the processes that grew the metal burn the ligands of Ru, Rh or Ir, and none confirms the model's growth from a chloride, or of a silicide or an aluminide. The model also missed our pass mark on published processes for Co, Cu, Ni, Pt, W and four nitrides, with no silicide or aluminide among them. They were listed beforehand, but the model was then changed after runs on closely related cycles, and a few weren't calculated. In rev-vdW-DF2 it grew the metal in 13 of 15 that did (7 if every adsorbate crowds every other, and 4 in RPBE), though two of those were only a Cu precursor's own decomposition. The count stayed at 13 until more of nitrogen's steps were added, which made it 14, but that came after these results had been seen, so the gain is no test. It grew the metal in just 2 of 12 more that had been set aside as poorer tests. It grew a conducting nitride in 2 of 10 that did, and only from 450 °C. Of 28 that gave an oxide, another nitride or nothing, it wrongly grew the conductor in 11 (4 with that crowding), and nothing in 14. With O₂ or O₃ as the only co-reactant, all 12 processes of Co, Cu, Ni and W really gave oxides, but it gave the metal in 7. It was off by a mean 122 K (23% of the absolute temperature; +89 K with its sign) in 11 lowest reported temperatures of growth, most of all on the nitrides, against 79 K for guessing their median. In 11 temperatures of decomposition, many only bounds and none on Cu or Ni, it was off by 264 K (51%; +264 K), or 135 K (26%; +84 K) with graphite, against 66 K. Those figures count as 650 °C the 2 that didn't grow below that, and the 7 that didn't decompose (1 with graphite)."], "members": [{"member": "Ru(0001)", "note": "The precursor's carbon has no sink in the model's main runs, so any that stays shuts the face, and limits the growth by assumption. A lack of deposition by the precursor alone, or a window's upper end, is therefore no sign that it's stable. In the other limit, if its carbon can also become graphite with no barrier, which may be too easy, the precursor alone first goes on depositing at 100 °C in rev-vdW-DF2. Only bare C atoms and chains become graphite, so any other fragments can jam the face, and delay that by over 100 K.", "optB88-vdW": 348.0}, {"member": "Ru(10-11)", "note": "Perhaps lower in RPBE. As the precursor lands, a ligand already lets go of much of its hold on the metal, so its binding includes that, and its first barriers aren't those of the whole molecule. Whether a search finds such a form is partly chance, and can make similar precursors' binding differ by over 2 eV. The precursor's carbon has no sink in the model's main runs, so any that stays shuts the face, and limits the growth by assumption. A lack of deposition by the precursor alone, or a window's upper end, is therefore no sign that it's stable. In the other limit, if its carbon can also become graphite with no barrier, which may be too easy, the precursor alone first goes on depositing at 75 °C in rev-vdW-DF2. Only bare C atoms and chains become graphite, so any other fragments can jam the face, and delay that by over 100 K.", "rev-vdW-DF2": 348.0, "optB88-vdW": 348.0}, {"member": "Ru(10-15)", "note": "Perhaps lower in rev-vdW-DF2, optB88-vdW and RPBE. In the model all sites are alike, and each fragment and top has the best place that was found, so on this face every site can act as the step's edge, and the terraces have no paths of their own. As the precursor lands, a ligand already lets go of much of its hold on the metal, so its binding includes that, and its first barriers aren't those of the whole molecule. Whether a search finds such a form is partly chance, and can make similar precursors' binding differ by over 2 eV. The precursor's carbon has no sink in the model's main runs, so any that stays shuts the face, and limits the growth by assumption. A lack of deposition by the precursor alone, or a window's upper end, is therefore no sign that it's stable. In the other limit, if its carbon can also become graphite with no barrier, which may be too easy, the precursor alone first goes on depositing at 50 °C in rev-vdW-DF2. Only bare C atoms and chains become graphite, so any other fragments can jam the face, and delay that by over 100 K.", "r²SCAN+rVV10": 348.0}]}, {"quantity": "the width of the film's window of self-limited growth up to 400 °C, in K (25 for each temperature in it)", "methods_and_checks": ["Our own mean-field simulations of thermal ALD on one face of the film, every 25 °C from 50 to 650 °C, with rate constants from plane-wave DFT: rev-vdW-DF2's structures and vibrations, and each functional's single points. Doses are 10 Pa of the precursor for 2 s and 100 Pa of each co-reactant for 10 s. optB88-vdW is close kin to rev-vdW-DF2, and RPBE has no dispersion, which can give a molecule a false barrier to landing. The model has only the film's own surface and buries free carbon only where a quantity says so, so it can miss the decomposition that ends a real window. It assumes that by-products never return, so that an uphill cycle can run, that a dose of Si or B limits itself, and that just one layer of a compound film can react in a cycle, and mixes freely. It also assumes that H and a co-reactant's own species don't crowd the precursor's, though in DFT's layers they do. Many windows rest on that, so a note gives rev-vdW-DF2's value with shared crowding where it differs. Each cycle has its own list of steps, whose choice can change a carbon-bearing precursor's growth hundreds of times, and decide whether there is any. A full layer can jam, since a step's products need their whole size in it, which can give a false lack of growth. Growth can be very sensitive to those sizes: making one residue 7% smaller cut one cycle's a hundredfold, and giving fragments that differ only in H their own sizes, in place of one, moved some onsets by over 200 K, in several functionals alike. Growth counts as the film's where it's near its composition, the precursor doesn't go on depositing with its residues, and no one foreign solid stays favoured, with over one atom a nm² of its foreign elements on the face, through all the doses (in unlimited growth, the precursor's) of the last cycle, or of most of the last ones where they swing. One usually is after some dose, so a real film may be impure. Growth doesn't count as self-limited where a longer dose of the precursor, or of a co-reactant with Al or Zn, was found to raise the deposit steeply, to several layers. All four functionals put every checked deposition from a halide, a carbonyl or RuO4 too far uphill, by about half of its enthalpy's mean size, so a lack of growth, or etching, may be false even where they agree. This model missed our pass mark against published processes (70% of each outcome right, and temperatures within 50 K, better than guessing their median and 75% in order). So did an earlier version, whose cases guided its changes. It ran at its own doses, on flat faces, and is fitted to no case, but wasn't built blind to any. Growth counted, self-limited or not, at any temperature that the paper tried, unless one foreign solid stayed favoured. The figures are rev-vdW-DF2's. Its new cases are too few for a pass. Of 6 processes that grew the metal, it grew it in 3, but all of those are just old cases with one more dose. In 6 that grew an oxide or a nitride, it grew no metal, but nothing else either. For 7 precursors, its temperatures of decomposition were a mean 219 K from the published ones (42% of the absolute temperature; +162 K with its sign), or 120 K (23%; +40 K) if their carbon can become graphite, against 85 K for guessing their median. Many of the published ones are only upper bounds, and one is disputed. On the old cases, which are no test of the changes, it grew the metal in 19 of the 24 that did (RPBE in 4, and rev-vdW-DF2 in 2 if every adsorbate crowds every other), and wrongly in 3 of the 11 that didn't. It was off by 78 K (16%; +58 K) in 18 lowest reported temperatures of growth, against 47 K for guessing, and by 267 K (50%; +255 K) in 8 of decomposition, or 126 K (24%; +37 K) with graphite, against 86 K. Temperatures outside 50 to 650 °C count as those ends, and without graphite 9 of the 15 precursors didn't decompose below 650 °C. Most of the processes that grew the metal burn the ligands of Ru, Rh or Ir, and none confirms the model's growth from a chloride, or of a silicide or an aluminide. The model also missed our pass mark on published processes for Co, Cu, Ni, Pt, W and four nitrides, with no silicide or aluminide among them. They were listed beforehand, but the model was then changed after runs on closely related cycles, and a few weren't calculated. In rev-vdW-DF2 it grew the metal in 13 of 15 that did (7 if every adsorbate crowds every other, and 4 in RPBE), though two of those were only a Cu precursor's own decomposition. The count stayed at 13 until more of nitrogen's steps were added, which made it 14, but that came after these results had been seen, so the gain is no test. It grew the metal in just 2 of 12 more that had been set aside as poorer tests. It grew a conducting nitride in 2 of 10 that did, and only from 450 °C. Of 28 that gave an oxide, another nitride or nothing, it wrongly grew the conductor in 11 (4 with that crowding), and nothing in 14. With O₂ or O₃ as the only co-reactant, all 12 processes of Co, Cu, Ni and W really gave oxides, but it gave the metal in 7. It was off by a mean 122 K (23% of the absolute temperature; +89 K with its sign) in 11 lowest reported temperatures of growth, most of all on the nitrides, against 79 K for guessing their median. In 11 temperatures of decomposition, many only bounds and none on Cu or Ni, it was off by 264 K (51%; +264 K), or 135 K (26%; +84 K) with graphite, against 66 K. Those figures count as 650 °C the 2 that didn't grow below that, and the 7 that didn't decompose (1 with graphite)."], "members": [{"member": "Ru(0001)", "note": "The precursor's carbon has no sink in the model's main runs, so any that stays shuts the face, and limits the growth by assumption. A lack of deposition by the precursor alone, or a window's upper end, is therefore no sign that it's stable. In the other limit, if its carbon can also become graphite with no barrier, which may be too easy, the precursor alone first goes on depositing at 100 °C in rev-vdW-DF2. Only bare C atoms and chains become graphite, so any other fragments can jam the face, and delay that by over 100 K.", "rev-vdW-DF2": 0.0, "r²SCAN+rVV10": 0.0, "optB88-vdW": 0.0}, {"member": "Ru(10-11)", "note": "As the precursor lands, a ligand already lets go of much of its hold on the metal, so its binding includes that, and its first barriers aren't those of the whole molecule. Whether a search finds such a form is partly chance, and can make similar precursors' binding differ by over 2 eV. The precursor's carbon has no sink in the model's main runs, so any that stays shuts the face, and limits the growth by assumption. A lack of deposition by the precursor alone, or a window's upper end, is therefore no sign that it's stable. In the other limit, if its carbon can also become graphite with no barrier, which may be too easy, the precursor alone first goes on depositing at 75 °C in rev-vdW-DF2. Only bare C atoms and chains become graphite, so any other fragments can jam the face, and delay that by over 100 K.", "rev-vdW-DF2": 0.0, "r²SCAN+rVV10": 0.0, "optB88-vdW": 0.0}, {"member": "Ru(10-15)", "note": "In the model all sites are alike, and each fragment and top has the best place that was found, so on this face every site can act as the step's edge, and the terraces have no paths of their own. As the precursor lands, a ligand already lets go of much of its hold on the metal, so its binding includes that, and its first barriers aren't those of the whole molecule. Whether a search finds such a form is partly chance, and can make similar precursors' binding differ by over 2 eV. The precursor's carbon has no sink in the model's main runs, so any that stays shuts the face, and limits the growth by assumption. A lack of deposition by the precursor alone, or a window's upper end, is therefore no sign that it's stable. In the other limit, if its carbon can also become graphite with no barrier, which may be too easy, the precursor alone first goes on depositing at 50 °C in rev-vdW-DF2. Only bare C atoms and chains become graphite, so any other fragments can jam the face, and delay that by over 100 K.", "rev-vdW-DF2": 0.0, "r²SCAN+rVV10": 0.0, "optB88-vdW": 0.0}]}]}